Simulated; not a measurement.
{"formula": "Sc10Sn4N3", "space_group": "I4/mmm", "property": "plasma frequency and Fermi velocity", "method": {"name": "r²SCAN", "program": "The DFT code and BoltzTraP2 26.3.1", "known_error": "In our tests on 28 metals, its plasma frequencies missed the measured ones by 13% in the median and were mostly too high, most of all in the magnets Fe and FeSn, at 1.7 and 2.6 times the measured."}, "notes": ["BoltzTraP2 interpolated the bands from 456 irreducible k-points. The sums over the Fermi surface are at 300 K, without spin–orbit coupling. The plasma frequency is Drude's, unscreened. All electrons are taken to have one mean free path λ, which isn't calculated. Correlations that make electrons heavier are left out."], "values": {"plasma_frequency_eV": 2.53, "rms_fermi_velocity_1e5_m_per_s": 2.74, "resistivity_times_mean_free_path_1e-16_ohm_m2": 22.3, "lowest_plasma_frequency_eV": 1.52, "highest_plasma_frequency_eV": 2.91, "resistivity_times_mean_free_path_along_best_axis_1e-16_ohm_m2": 17.3, "resistivity_times_mean_free_path_along_worst_axis_1e-16_ohm_m2": 53.1}, "structure": {"cell": {"a": 4.419, "c": 32.688}, "sites": [["Sc", "4c", 0, 0.5, 0], ["Sc", "4e", 0, 0, 0.068], ["Sc", "4e", 0, 0, 0.2057], ["Sc", "8g", 0, 0.5, 0.1362], ["Sn", "4e", 0, 0, 0.2981], ["Sn", "4e", 0, 0, 0.4319], ["N", "2a", 0, 0, 0], ["N", "4e", 0, 0, 0.1368]], "relaxed_in": "r²SCAN", "starting_structure": "a guess, made by putting other elements into a known structure and scaling its cell"}, "ground_state": {"method": "r²SCAN", "program": "dft", "energy_above_hull_meV_per_atom": 12, "magnetic_order": "none"}, "notes_on_the_results": {"notes": ["The plasma frequency is 2.91 eV in the ab plane and 1.52 along c, with a root mean square of 2.53. On their own k-mesh, these sums have 0.61 states per eV and atom at the Fermi level.", "The resistivity times λ is 17.3 × 10⁻¹⁶ Ω m² in the ab plane and 53.1 along c, with a harmonic mean of 22.3."]}, "run_times": {"this_property": ["r²SCAN single point with band energies, 7 runs (17 atoms, 243 k-points): from 15 s (bands at 35 k-points) to 54 s (bands at 320 k-points) on 16 vCPUs (Intel Xeon), summing to 4.8 min.", "BoltzTraP2, band interpolation and Boltzmann transport, 4 runs (17 atoms): from 3 s (10 bands, 35 irreducible k-points) to 5 s (11 bands, 456 irreducible k-points) on 4 vCPUs (AMD EPYC), summing to 14 s.", "Together these used 77 vCPU-minutes."]}}